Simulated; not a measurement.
{"formula": "(H3O)2SnF6·2H2O", "space_group": "P2_1/c", "property": "Bader charges", "method": {"name": "r²SCAN+rVV10, with Bader's analysis of the density", "program": "our DFT code", "known_error": "In our tests on over 100 crystals, our DFT code's and VASP's mean charges of an element differed by 0.01 e in the median, and by about 0.3 e at most, in perchlorates, where our DFT code's match a calculation with all the electrons."}, "notes": ["A Bader charge is not an oxidation state: in a salt it's usually smaller, and in an alloy it also counts how the atoms share the space.", "Our own script averages the atoms' charges, and gives any maximum of the density on a bond between two like atoms of a non-metal or metalloid to those atoms.", "The values leave out spin–orbit coupling.", "The remaining notes are on the crystal's structure and ground state.", "In a crystal of molecules, the gap in r²SCAN+rVV10 was typically 35 to 45% narrower than by G₀W₀ in our tests."], "structure": {"cell": {"a": 6.034, "b": 10.643, "c": 6.85, "beta": 107.54}, "sites": [["Sn", "2a", 0, 0, 0], ["O", "4e", 0.3133, 0.1166, 0.5632], ["O", "4e", 0.3729, 0.7344, 0.3039], ["H", "4e", 0.1995, 0.1183, 0.6408], ["H", "4e", 0.2305, 0.1304, 0.4157], ["H", "4e", 0.2284, 0.7201, 0.7891], ["H", "4e", 0.3717, 0.6628, 0.3943], ["H", "4e", 0.454, 0.1871, 0.6221], ["F", "4e", -0.0048, 0.6046, 0.7398], ["F", "4e", 0.103, 0.1467, 0.182], ["F", "4e", 0.3214, 0.5511, 0.5454]], "relaxed_in": "r²SCAN+rVV10", "starting_structure": "a guess, made by putting other elements into another crystal's structure, and relaxing or resizing it with learned potentials"}, "values": {"mean_charges_e": {"Sn": 2.83, "O": -1.24, "H": 0.67, "F": -0.76}, "mean_basin_volumes_Å3": {"Sn": 9.3, "O": 19.3, "H": 1.5, "F": 16.2}}, "ground_state": {"method": "r²SCAN+rVV10", "program": "our DFT code", "energy_above_hull_meV_per_atom": 0, "magnetic_order": "none"}, "notes_on_the_results": {"notes": ["The basins leave out 5% of the cell, where the density is under 0.001 electrons per bohr³."]}, "run_times": {"this_property": ["Our DFT code, r²SCAN+rVV10 single point with Bader charges (42 atoms, 90 k-points): 10 s on 16 vCPUs (AMD EPYC)."]}}